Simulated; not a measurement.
{"title": "Ordered monolayers of R–SH (R = phenyl) on bare ZrN(100)", "method": "Plane-wave PAW DFT in VASP 6.6.1, at 0 K with no vibrations. rev-vdW-DF2 relaxed the structures, and r²SCAN+rVV10, optB88-vdW and BEEF-vdW are single points on those. The three vdW-DFs use VASP's recommended PAW datasets at 500 eV, and r²SCAN+rVV10 harder ones at 600 eV. The single points have real-space projectors, a dipole correction and on a metal a finer mesh of k-points than the relaxations. Smearing is Gaussian, of 0.15 eV on a metal and otherwise 0.03, and energies are extrapolated to none. At each density, rigid molecules with extended chains were packed from random starts, the learned potential PET-MAD-S with D3 relaxed and varied the best of those, and DFT relaxed the lowest few. The free molecule is the lowest of up to four conformers, with its chain extended. Further searches started with a ring lying flat on the face, and at each density also with an upright molecule beside it. That one had to stay bound to the face.", "known_errors": "This kind of calculation missed our marks against measured monolayers, each of which was compared at its measured density, or else at the one with the lowest energy per molecule. For 33 layers the change of work function was off by 0.5 to 0.6 eV (69 to 87%, by the functional), mostly too negative, which is about as poor as guessing one value. Only 8 of those were measured from a clean face, and there rev-vdW-DF2 was off by 0.4 eV (56%). The tilts of 22 were off by 23° (109%), mostly too large. The thicknesses of 13 were off by 18%, and the densities of 18 by 19%, both mostly too small. The energies are unchecked. A second, harder search of 55 random layers found a packing over 0.1 eV lower for 3 of them, by up to 0.3 eV (16%). It moved their changes of work function, which depend strongly on the packing, by about 0.14 eV (12%) on average, and by up to 1.6 eV. Finer k-points moved 16 layers' energies by at most 0.02 eV (0.3% on average). The layer is a perfect crystal with at most three molecules in its cell, on a flat face. So small a cell can space the heads unevenly, which overstates a layer's crowding. A real layer has disordered chains, domains and pinholes, and may rebuild the face, as thiolates do on Cu, Ag and Au by binding adatoms. The search started from the stated form of the head, with acidic protons free to move, so another form may be lower. No barrier to forming the layer, or to its falling apart, was calculated. The energies leave out the entropy that a gas loses on binding, and any solvent, so they don't by themselves say which density forms. ", "face": {"name": "bare ZrN(100)", "made": "The slab was cut from the bulk crystal, with 4 atomic layers. The lowest 2 are held at the bulk's places. It keeps the lattice constants of r²SCAN+rVV10, and was relaxed again in each layer's own cell.", "known_error": "This slab is thin: with four more planes, one layer's change of work function went from 0.13 to 0.28 eV, and the energy moved by at most 0.05 eV (4%)."}, "molecule": {"formula": "C₆H₆S", "smiles": "Sc1ccccc1", "R": "phenyl"}, "equation": "R–SH → RS* + ½ H₂", "notation": "* marks what is on the face, and a negative energy is downhill from the clean face and the gas. A tilt is from the face's normal, and the thickness runs from the clean face's highest atom to each molecule's highest, both other than H, and is averaged over the cell's molecules. The change of work function is that of the vacuum level over the face, against that under the slab.", "layers": [{"molecules_per_nm²": 4.77, "area_per_molecule_Å²": 21.0, "molecules_in_the_cell": 2, "k_points": "6×6", "energy_of_the_equation_per_molecule_eV": {"rev-vdW-DF2": -2.03, "r²SCAN+rVV10": -2.25, "optB88-vdW": -2.27, "BEEF-vdW": -1.62}, "energy_per_area_in_rev-vdW-DF2_eV_per_nm²": -9.7, "change_of_work_function_eV": {"rev-vdW-DF2": 0.88, "r²SCAN+rVV10": 1.04, "optB88-vdW": 0.94, "BEEF-vdW": 1.0}, "work_function_of_the_clean_slab_eV": {"rev-vdW-DF2": 2.75, "r²SCAN+rVV10": 2.31, "optB88-vdW": 2.72, "BEEF-vdW": 2.73}, "tilt_of_each_tail_degrees": [35, 36], "thickness_Å": 6.0, "each_molecule's_bonds_to_the_face_Å": ["S–Zr 2.71, S–Zr 2.81", "S–Zr 2.71, S–Zr 2.81"], "packings_relaxed_with_the_potential": 66, "DFT's_other_packings_above_it_eV_per_molecule": [0.07, 0.11]}, {"molecules_per_nm²": 3.82, "area_per_molecule_Å²": 26.2, "molecules_in_the_cell": 2, "k_points": "4×9", "energy_of_the_equation_per_molecule_eV": {"rev-vdW-DF2": -2.21, "r²SCAN+rVV10": -2.45, "optB88-vdW": -2.45, "BEEF-vdW": -1.84}, "energy_per_area_in_rev-vdW-DF2_eV_per_nm²": -8.5, "change_of_work_function_eV": {"rev-vdW-DF2": 0.96, "r²SCAN+rVV10": 1.13, "optB88-vdW": 1.01, "BEEF-vdW": 1.05}, "work_function_of_the_clean_slab_eV": {"rev-vdW-DF2": 2.73, "r²SCAN+rVV10": 2.29, "optB88-vdW": 2.71, "BEEF-vdW": 2.71}, "tilt_of_each_tail_degrees": [58, 40], "thickness_Å": 5.3, "each_molecule's_bonds_to_the_face_Å": ["S–Zr 2.68, S–Zr 2.82", "S–Zr 2.76, S–Zr 2.79"], "packings_relaxed_with_the_potential": 63, "DFT's_other_packings_above_it_eV_per_molecule": [0.02, 0.07, 0.08]}, {"molecules_per_nm²": 3.18, "area_per_molecule_Å²": 31.4, "molecules_in_the_cell": 2, "k_points": "5×6", "energy_of_the_equation_per_molecule_eV": {"rev-vdW-DF2": -2.45, "r²SCAN+rVV10": -2.71, "optB88-vdW": -2.66, "BEEF-vdW": -1.98}, "energy_per_area_in_rev-vdW-DF2_eV_per_nm²": -7.8, "change_of_work_function_eV": {"rev-vdW-DF2": 0.97, "r²SCAN+rVV10": 1.14, "optB88-vdW": 1.02, "BEEF-vdW": 1.06}, "work_function_of_the_clean_slab_eV": {"rev-vdW-DF2": 2.73, "r²SCAN+rVV10": 2.29, "optB88-vdW": 2.7, "BEEF-vdW": 2.7}, "tilt_of_each_tail_degrees": [78, 36], "thickness_Å": 4.5, "each_molecule's_bonds_to_the_face_Å": ["C–Zr 2.76, S–Zr 2.77, S–Zr 2.81, C–Zr 2.89", "S–Zr 2.76, S–Zr 2.84"], "packings_relaxed_with_the_potential": 50, "DFT's_other_packings_above_it_eV_per_molecule": [0.06], "doubts": ["Some of these results are doubtful; see the notes after them."], "notes_on_the_results": {"doubts": ["A ring has leant over, and binds the metal through its own carbons, so its values are unlike an upright layer's, which in BEEF-vdW is often the lower."]}}], "between_the_densities": {"molecules_per_nm²_with_the_lowest_energy_per_molecule": {"rev-vdW-DF2": 3.18, "r²SCAN+rVV10": 3.18, "optB88-vdW": 3.18, "BEEF-vdW": 3.18}, "one_density_is_within_0.05_eV_of_the_lowest_in_every_method": true, "energy_of_each_added_molecule_eV": {"from 3.18 to 3.82 per nm²": {"rev-vdW-DF2": -1.1, "r²SCAN+rVV10": -1.1, "optB88-vdW": -1.4, "BEEF-vdW": -1.1}, "from 3.82 to 4.77 per nm²": {"rev-vdW-DF2": -1.3, "r²SCAN+rVV10": -1.5, "optB88-vdW": -1.6, "BEEF-vdW": -0.7}}, "note": "An added molecule's energy is a small difference between two layers, which magnifies their errors several times."}, "structure_of_one_layer": {"molecules_per_nm²": 4.77, "cell_Å": [[5.386, -3.591, 0.0], [3.591, 5.386, 0.0], [0.0, 0.0, 30.0]], "atoms_Å": ["Zr 4.94 -1.35 1.00 held", "N 1.80 2.69 1.00 held", "Zr 1.80 2.69 3.29 held", "N 4.04 3.14 3.29 held", "Zr 4.03 3.15 5.59", "N 2.68 -1.80 5.66", "Zr 2.68 -1.78 7.91", "N 2.31 0.41 7.75", "Zr 6.73 1.35 1.00 held", "N 0.00 0.00 1.00 held", "Zr 0.00 0.00 3.29 held", "N 2.24 0.45 3.29 held", "Zr 2.25 0.45 5.56", "N 4.49 0.91 5.66", "Zr 4.51 0.93 7.91", "N 3.96 3.19 7.83", "Zr 2.24 0.45 1.00 held", "N 4.49 0.90 1.00 held", "Zr 4.49 0.90 3.29 held", "N 6.73 1.35 3.29 held", "Zr 6.73 1.34 5.56", "N 0.00 0.01 5.65", "Zr -0.01 0.00 7.91", "N 4.86 -1.29 7.83", "Zr 4.04 3.14 1.00 held", "N 2.69 -1.80 1.00 held", "Zr 2.69 -1.80 3.29 held", "N 4.94 -1.35 3.29 held", "Zr 4.93 -1.34 5.58", "N 1.78 2.68 5.66", "Zr 1.77 2.66 7.91", "N 6.79 1.30 7.75", "S 1.23 0.99 10.11", "C 0.28 1.60 11.49", "C 0.59 1.11 12.76", "C 0.00 1.67 13.90", "C -0.90 2.73 13.78", "C -1.24 3.20 12.51", "C -0.67 2.63 11.37", "H 1.30 0.29 12.86", "H 0.26 1.27 14.88", "H -1.34 3.19 14.67", "H -1.96 4.02 12.39", "H -0.95 3.00 10.38", "S 5.84 2.07 10.11", "C 4.90 2.71 11.49", "C 3.59 3.20 11.37", "C 2.84 3.51 12.50", "C 3.40 3.36 13.77", "C 4.72 2.94 13.90", "C 5.47 2.62 12.76", "H 3.14 3.31 10.38", "H 1.81 3.85 12.38", "H 2.80 3.59 14.66", "H 5.19 2.85 14.88", "H 6.50 2.27 12.86"]}, "run_times": ["rev-vdW-DF2 relaxation of a molecule in VASP, with the learned potential PET-MAD-S choosing the steps (13 atoms): 258 s on 32 vCPUs (AMD EPYC).", "single points of a molecule in VASP, in rev-vdW-DF2, optB88-vdW, BEEF-vdW (13 atoms): 193 s on 32 vCPUs (AMD EPYC).", "single points of a molecule in VASP, in r²SCAN+rVV10 (13 atoms): 223 s on 32 vCPUs (AMD EPYC).", "rev-vdW-DF2 relaxation of a molecule in VASP, with the learned potential PET-MAD-S choosing the steps (2 atoms): 160 s on 8 vCPUs (AMD EPYC).", "single points of a molecule in VASP, in rev-vdW-DF2, optB88-vdW, BEEF-vdW (2 atoms): 206 s on 8 vCPUs (AMD EPYC).", "single points of a molecule in VASP, in r²SCAN+rVV10 (2 atoms): 183 s on 8 vCPUs (AMD EPYC).", "search over packings with the learned potential PET-MAD-S and D3, 5 runs (56 to 72 atoms): 202 to 408 s each on 32 vCPUs (AMD EPYC, Intel Xeon).", "rev-vdW-DF2 relaxation in VASP, with the learned potential PET-MAD-S choosing the steps, 8 runs (56 to 72 atoms): 736 to 1,590 s each on 32 vCPUs (AMD EPYC).", "rev-vdW-DF2 relaxation in VASP, with the learned potential PET-MAD-S choosing the steps, 12 runs (24 to 48 atoms): 516 to 2,362 s each on 16 vCPUs (AMD EPYC, Intel Xeon).", "single points in VASP, in rev-vdW-DF2, optB88-vdW, BEEF-vdW, 6 runs (56 to 72 atoms): 1,081 to 2,872 s each on 32 vCPUs (AMD EPYC).", "single points in VASP, in rev-vdW-DF2, optB88-vdW, BEEF-vdW, 8 runs (24 to 48 atoms): 1,119 to 2,790 s each on 16 vCPUs (AMD EPYC, Intel Xeon).", "single points in VASP, in r²SCAN+rVV10, 6 runs (32 to 72 atoms): 1,823 to 3,464 s each on 32 vCPUs (AMD EPYC, Intel Xeon).", "single points in VASP, in rev-vdW-DF2, with spin, 3 runs (56 to 72 atoms): 554 to 1,448 s each on 32 vCPUs (AMD EPYC, Intel Xeon).", "search over packings with the learned potential PET-MAD-S and D3, 2 runs (36 atoms): 92 to 175 s each on 16 vCPUs (AMD EPYC)."]}